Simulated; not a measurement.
{"series": "In at the grain boundaries of Ir (fcc)", "what_changes": "the boundary", "about": "These values are gathered from the members' own records, and the series may have further members that aren't given here. A pair of members is compared in the methods that have both. The methods disagree on it if two put it in opposite orders, each by more than any stated margin, and it's otherwise too close to tell if one is within that margin. Signs are counted likewise. A percentage is null where the mean size is within the margin. Agreement between methods doesn't show that they're right.", "quantities": [{"quantity": "segregation energy, in eV: the guest's lowest form at the boundary less its lowest in the bulk, so negative where it's bound", "methods_and_checks": ["r²SCAN relaxations, from a learned potential's search, with the other methods as single points on those structures, scaled to their own lattices. They're at 0 K, with one guest in a small periodic cell. In our tests on 14 cases in metals, twice the area moved the lowest segregation energy by 0.04 eV on average (6% of the mean size, and at most 0.20 eV), and the change in the work of separation by 0.05 eV on average (5% of the mean size, and at most 0.39 eV). Harder searches on other potentials found a form over 0.05 eV lower, in the bulk or at the boundary, in none of 40 random cases, and on the faces in 1 of 40. This sort missed its lab check, of segregation energies in metals. Differences between guests' enthalpies in one metal were off by 0.43 eV, or 139% of their measured size. The median of three of our higher-energy boundaries stood for a polycrystal. Ours is the lowest site's energy at 0 K, while a measurement is made hot, and averages over many sites."], "members": [{"member": "Σ5 (210)[001] symmetric tilt boundary", "r²SCAN": -1.13, "PBEsol": -1.18, "RPBE": -1.14}, {"member": "Σ5 (310)[001] symmetric tilt boundary", "r²SCAN": -1.15, "PBEsol": -1.24, "RPBE": -1.17}], "agreement": {"margin": 0.05, "all methods": {"on_each_member's_sign": {"agree": 2, "disagree": 0}, "on_each_pair's_order": {"agree": 0, "disagree": 0, "too_close_to_tell": 1}}, "PBEsol against r²SCAN": {"on_each_member's_sign": {"agree": 2, "disagree": 0}, "on_each_pair's_order": {"agree": 0, "disagree": 0, "too_close_to_tell": 1}, "mean_difference": -0.07, "mean_absolute_difference_as_percent_of_the_mean_size": 6.1, "mean_absolute_difference_in_changes_between_members_as_percent_of_their_mean_size": null}, "RPBE against r²SCAN": {"on_each_member's_sign": {"agree": 2, "disagree": 0}, "on_each_pair's_order": {"agree": 0, "disagree": 0, "too_close_to_tell": 1}, "mean_difference": -0.015, "mean_absolute_difference_as_percent_of_the_mean_size": 1.3, "mean_absolute_difference_in_changes_between_members_as_percent_of_their_mean_size": null}}}, {"quantity": "change in the ideal work of separation, in eV for each guest, when the boundary is parted into two free faces, with the guest in its lowest form on or just under either face", "methods_and_checks": ["r²SCAN relaxations, from a learned potential's search, with the other methods as single points on those structures, scaled to their own lattices. They're at 0 K, with one guest in a small periodic cell. In our tests on 14 cases in metals, twice the area moved the lowest segregation energy by 0.04 eV on average (6% of the mean size, and at most 0.20 eV), and the change in the work of separation by 0.05 eV on average (5% of the mean size, and at most 0.39 eV). Harder searches on other potentials found a form over 0.05 eV lower, in the bulk or at the boundary, in none of 40 random cases, and on the faces in 1 of 40. This sort passed its lab check, of the sign of a guest's effect on cohesion in metals. Most of those measurements are loose, and the size of the change is unchecked."], "members": [{"member": "Σ5 (210)[001] symmetric tilt boundary", "note": "So its faces are metastable, and the value of a guest that disturbs them is unsure by up to about 0.5 eV.", "r²SCAN": -1.67, "PBEsol": -1.81, "RPBE": -1.57}, {"member": "Σ5 (310)[001] symmetric tilt boundary", "r²SCAN": -1.54, "PBEsol": -1.65, "RPBE": -1.45}], "agreement": {"margin": 0.05, "all methods": {"on_each_member's_sign": {"agree": 2, "disagree": 0}, "on_each_pair's_order": {"agree": 1, "disagree": 0}}, "PBEsol against r²SCAN": {"on_each_member's_sign": {"agree": 2, "disagree": 0}, "on_each_pair's_order": {"agree": 1, "disagree": 0}, "mean_difference": -0.125, "mean_absolute_difference_as_percent_of_the_mean_size": 7.8, "mean_absolute_difference_in_changes_between_members_as_percent_of_their_mean_size": 23.1}, "RPBE against r²SCAN": {"on_each_member's_sign": {"agree": 2, "disagree": 0}, "on_each_pair's_order": {"agree": 1, "disagree": 0}, "mean_difference": 0.095, "mean_absolute_difference_as_percent_of_the_mean_size": 5.9, "mean_absolute_difference_in_changes_between_members_as_percent_of_their_mean_size": 7.7}}}]}